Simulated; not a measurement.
{"series": "Adsorption of SiH3 on bare oxides", "what_changes": "the oxide", "about": "These values are gathered from the members' own records, and the series may have further members that aren't given here. A pair of members is compared in the methods that have both. The methods disagree on it if two put it in opposite orders, each by more than any stated margin, and it's otherwise too close to tell if one is within that margin. Signs are counted likewise. A percentage is null where the mean size is within the margin. Agreement between methods doesn't show that they're right.", "quantities": [{"quantity": "adsorption energy, in eV", "methods_and_checks": ["Plane-wave PAW DFT, with one adsorbate in a periodic slab's cell. A learned potential proposed the poses, r²SCAN+rVV10 relaxed the best, and the other functionals took its lowest structure, which they relaxed again on metals and left as it was elsewhere, so another form may be lower in them. Each value is for the lowest structure found in which the adsorbate stays whole, counted from the clean slab and the free adsorbate, and is negative for binding. A member that reacted in every start, or in effect in its lowest structure, is missing. Reactions weren't searched for and no barrier was calculated, so a member with no remark on a lower product may be only metastable too. Members can also differ in their cell, as each one's coverage shows, and unlike surfaces in their slab's thickness and in how fully they're ended."], "members": [{"member": "bare α-Al₂O₃(0001)", "note": "0.7 per nm²; Si bonded to the surface's O at 1.69 Å; the search also met a lower product of a reaction, at -1.60 eV in r²SCAN+rVV10; its class is unchecked against measurements", "r²SCAN+rVV10": -1.02, "rev-vdW-DF2": -0.96, "RPBE-D3": -0.87, "HSE06-D3": -1.11, "ωB97M-V": -0.93}, {"member": "bare anatase TiO₂(101)", "note": "0.9 per nm²; Si bonded to the surface's O at 1.66 Å; on a denser k-mesh than usual; this state may have a partly filled band, so its energy may depend more than usual on the coverage; its class is unchecked against measurements; its own record has a doubt", "r²SCAN+rVV10": -2.63, "rev-vdW-DF2": -2.63, "RPBE-D3": -2.52}, {"member": "bare monoclinic ZrO₂(-111)", "note": "0.8 per nm²; Si bonded to the surface's O at 1.63 Å; its class is unchecked against measurements", "r²SCAN+rVV10": -1.75, "rev-vdW-DF2": -1.63, "RPBE-D3": -1.44, "HSE06-D3": -1.9, "ωB97M-V": -1.89}, {"member": "bare monoclinic HfO₂(-111)", "note": "0.8 per nm²; Si bonded to the surface's O at 1.65 Å; its class is unchecked against measurements", "r²SCAN+rVV10": -1.52, "rev-vdW-DF2": -1.39, "RPBE-D3": -1.16, "HSE06-D3": -1.63, "ωB97M-V": -1.6}], "agreement": {"margin": 0.05, "all methods": {"on_each_member's_sign": {"agree": 4, "disagree": 0}, "on_each_pair's_order": {"agree": 6, "disagree": 0}}, "rev-vdW-DF2 against r²SCAN+rVV10": {"on_each_member's_sign": {"agree": 4, "disagree": 0}, "on_each_pair's_order": {"agree": 6, "disagree": 0}, "mean_difference": 0.0775, "mean_absolute_difference_as_percent_of_the_mean_size": 4.5, "mean_absolute_difference_in_changes_between_members_as_percent_of_their_mean_size": 8.9}, "RPBE-D3 against r²SCAN+rVV10": {"on_each_member's_sign": {"agree": 4, "disagree": 0}, "on_each_pair's_order": {"agree": 6, "disagree": 0}, "mean_difference": 0.233, "mean_absolute_difference_as_percent_of_the_mean_size": 13.4, "mean_absolute_difference_in_changes_between_members_as_percent_of_their_mean_size": 18.0}, "HSE06-D3 against r²SCAN+rVV10": {"on_each_member's_sign": {"agree": 3, "disagree": 0}, "on_each_pair's_order": {"agree": 3, "disagree": 0}, "mean_difference": -0.117, "mean_absolute_difference_as_percent_of_the_mean_size": 8.2, "mean_absolute_difference_in_changes_between_members_as_percent_of_their_mean_size": 8.2}, "ωB97M-V against r²SCAN+rVV10": {"on_each_member's_sign": {"agree": 3, "disagree": 0}, "on_each_pair's_order": {"agree": 3, "disagree": 0}, "mean_difference": -0.0433, "mean_absolute_difference_as_percent_of_the_mean_size": 7.2, "mean_absolute_difference_in_changes_between_members_as_percent_of_their_mean_size": 31.5}}}]}